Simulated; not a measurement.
{"series": "Selective deposition: each precursor on a layer of hexyne [3-hexyne] on wurtzite CoO(0001) with 5.7 bridging OH per nm² (a model of cobalt's native oxide)", "what_changes": "the precursor", "about": "These values are gathered from the members' own records, and the series may have further members that aren't given here. A pair of members is compared in the methods that have both. The methods disagree on it if two put it in opposite orders, each by more than any stated margin, and it's otherwise too close to tell if one is within that margin. Signs are counted likewise. A percentage is null where the mean size is within the margin. Agreement between methods doesn't show that they're right.", "quantities": [{"quantity": "the whole precursor's adsorption energy on the full layer, in eV", "methods_and_checks": ["Plane-wave PAW DFT on slabs in the DFT code. Learned potentials proposed the structures, r²SCAN+rVV10 converged them, and any other method is a single point on those. Energies have no zero-point terms. Each member has the fastest of its searched reactions, by transition-state theory at 250 °C and 10 Pa, so the sort can change along the series. A product can fall back until its by-product leaves, or until a further step uses it up, which is assumed to take a second. An H atom that splits off an arriving molecule on a metal is assumed not to return. The layer is one packing in a small periodic cell, on an ideal slab, and a missing molecule repeats in every cell. A real layer has a range of gaps, and boundaries and dirt, and can spread aside to make room. A co-reactant can also change it, as by hydrolysing a silane's remaining ligands. So these numbers don't say whether a real film grows. No barrier in a layer has been checked against a measurement. Forty cases on layers were searched again, from another seed and with twice the effort. In r²SCAN+rVV10, 76 bound states moved by 0.06 eV on average (5% of the binding), and three were lower by 0.2 to 0.9 eV. 126 reactions' tops moved by 0.15 eV (13% of their mean distance from the gas's level): 12 were lower by 0.2 to 1.3 eV, and 14 higher by 0.2 to 1.0. So the fastest rate at 250 °C moved over a hundredfold on 17 of 75 faces. Both searches share their potentials and their rules for sites, and can miss the same path. These are calculated steps on ideal slabs, and no forecast of whether or where a film grows, even where the methods agree. A rule that we built on such steps called 22 of 50 published cases of selective deposition rightly (44%), where always saying “no selectivity” gets 25. On the cobalt oxide, rev-vdW-DF2 and optB88-vdW nearly close the slab's gap (to 0.1 and 0.2 eV, against 0.9 in r²SCAN+rVV10 and 2.6 in HSE06-D3(BJ)), so their values there deserve less trust. For two layers' loss by heat they put the products 0.4 to 1.1 eV (18 to 36%) below r²SCAN+rVV10's, where HSE06-D3(BJ) put them 0.3 eV above."], "members": [{"member": "Hf(NMe₂)₄ [tetrakis(dimethylamido)hafnium]", "r²SCAN+rVV10": -0.61, "rev-vdW-DF2": -0.49, "optB88-vdW": -0.8, "HSE06-D3(BJ)": -0.6}, {"member": "MoCl₅ [molybdenum pentachloride]", "note": "It's held by a transfer of charge, with no bond, and so this depends on its coverage.", "r²SCAN+rVV10": -1.14, "rev-vdW-DF2": -1.04, "optB88-vdW": -1.25, "HSE06-D3(BJ)": -0.6}, {"member": "MoO₂Cl₂ [dichlorodioxomolybdenum]", "r²SCAN+rVV10": -0.49, "rev-vdW-DF2": -0.48, "optB88-vdW": -0.65, "HSE06-D3(BJ)": -0.4}, {"member": "Ru(EtCp)₂ [bis(ethylcyclopentadienyl)ruthenium]", "r²SCAN+rVV10": -0.66, "rev-vdW-DF2": -0.58, "optB88-vdW": -0.86, "HSE06-D3(BJ)": -0.65}, {"member": "Ru(tmm)(CO)₃ [tricarbonyl(trimethylenemethane)ruthenium]", "r²SCAN+rVV10": -0.4, "rev-vdW-DF2": -0.31, "optB88-vdW": -0.51, "HSE06-D3(BJ)": -0.37}]}, {"quantity": "the energy of the fastest reaction's top on the full layer, from the reactants, in eV", "methods_and_checks": ["Plane-wave PAW DFT on slabs in the DFT code. Learned potentials proposed the structures, r²SCAN+rVV10 converged them, and any other method is a single point on those. Energies have no zero-point terms. Each member has the fastest of its searched reactions, by transition-state theory at 250 °C and 10 Pa, so the sort can change along the series. A product can fall back until its by-product leaves, or until a further step uses it up, which is assumed to take a second. An H atom that splits off an arriving molecule on a metal is assumed not to return. The layer is one packing in a small periodic cell, on an ideal slab, and a missing molecule repeats in every cell. A real layer has a range of gaps, and boundaries and dirt, and can spread aside to make room. A co-reactant can also change it, as by hydrolysing a silane's remaining ligands. So these numbers don't say whether a real film grows. No barrier in a layer has been checked against a measurement. Forty cases on layers were searched again, from another seed and with twice the effort. In r²SCAN+rVV10, 76 bound states moved by 0.06 eV on average (5% of the binding), and three were lower by 0.2 to 0.9 eV. 126 reactions' tops moved by 0.15 eV (13% of their mean distance from the gas's level): 12 were lower by 0.2 to 1.3 eV, and 14 higher by 0.2 to 1.0. So the fastest rate at 250 °C moved over a hundredfold on 17 of 75 faces. Both searches share their potentials and their rules for sites, and can miss the same path. These are calculated steps on ideal slabs, and no forecast of whether or where a film grows, even where the methods agree. A rule that we built on such steps called 22 of 50 published cases of selective deposition rightly (44%), where always saying “no selectivity” gets 25. On the cobalt oxide, rev-vdW-DF2 and optB88-vdW nearly close the slab's gap (to 0.1 and 0.2 eV, against 0.9 in r²SCAN+rVV10 and 2.6 in HSE06-D3(BJ)), so their values there deserve less trust. For two layers' loss by heat they put the products 0.4 to 1.1 eV (18 to 36%) below r²SCAN+rVV10's, where HSE06-D3(BJ) put them 0.3 eV above."], "members": [{"member": "Hf(NMe₂)₄ [tetrakis(dimethylamido)hafnium]", "note": "O–[C₆H₁₁]* + Hf(NMe₂)₄ → O–Hf(NMe₂)₃* + [C₆H₁₁]NMe₂*, where the inhibitor's group is in square brackets. Its top is a constrained structure, and no saddle. Somewhere on its path other bonds changed too, or an inhibitor was pushed up.", "rev-vdW-DF2": 3.36, "optB88-vdW": 3.02, "HSE06-D3(BJ)": 3.52}, {"member": "MoCl₅ [molybdenum pentachloride]", "note": "MoCl₅ → MoCl₄* + Cl*. Its top is a constrained structure, and no saddle. Somewhere on its path other bonds changed too, or an inhibitor was pushed up.", "r²SCAN+rVV10": 0.25, "rev-vdW-DF2": 0.52, "optB88-vdW": 0.29, "HSE06-D3(BJ)": 0.69}, {"member": "MoO₂Cl₂ [dichlorodioxomolybdenum]", "note": "O–H* + MoO₂Cl₂ → O–MoO₂Cl* + HCl. Somewhere on its path other bonds changed too, or an inhibitor was pushed up.", "r²SCAN+rVV10": 0.65, "rev-vdW-DF2": 0.78, "optB88-vdW": 0.58, "HSE06-D3(BJ)": 0.65}, {"member": "Ru(EtCp)₂ [bis(ethylcyclopentadienyl)ruthenium]", "note": "Ru(EtCp)₂ → C₁₄H₁₇Ru* + H*, by C–H scission, and then H₂O leaves to the gas. Its top is a constrained structure, and no saddle. The path was still rising at its top, so the true one may be higher, unless that rise was only the springs' strain.", "r²SCAN+rVV10": 2.16, "rev-vdW-DF2": 2.15, "optB88-vdW": 1.88, "HSE06-D3(BJ)": 2.32}, {"member": "Ru(tmm)(CO)₃ [tricarbonyl(trimethylenemethane)ruthenium]", "note": "Ru(tmm)(CO)₃ → C₇H₅O₃Ru* + H*, by C–H scission, and then H₂O leaves to the gas.", "rev-vdW-DF2": 2.3, "optB88-vdW": 2.08, "HSE06-D3(BJ)": 2.52}]}, {"quantity": "the whole precursor's adsorption energy on the layer with one molecule missing, in eV", "methods_and_checks": ["Plane-wave PAW DFT on slabs in the DFT code. Learned potentials proposed the structures, r²SCAN+rVV10 converged them, and any other method is a single point on those. Energies have no zero-point terms. Each member has the fastest of its searched reactions, by transition-state theory at 250 °C and 10 Pa, so the sort can change along the series. A product can fall back until its by-product leaves, or until a further step uses it up, which is assumed to take a second. An H atom that splits off an arriving molecule on a metal is assumed not to return. The layer is one packing in a small periodic cell, on an ideal slab, and a missing molecule repeats in every cell. A real layer has a range of gaps, and boundaries and dirt, and can spread aside to make room. A co-reactant can also change it, as by hydrolysing a silane's remaining ligands. So these numbers don't say whether a real film grows. No barrier in a layer has been checked against a measurement. Forty cases on layers were searched again, from another seed and with twice the effort. In r²SCAN+rVV10, 76 bound states moved by 0.06 eV on average (5% of the binding), and three were lower by 0.2 to 0.9 eV. 126 reactions' tops moved by 0.15 eV (13% of their mean distance from the gas's level): 12 were lower by 0.2 to 1.3 eV, and 14 higher by 0.2 to 1.0. So the fastest rate at 250 °C moved over a hundredfold on 17 of 75 faces. Both searches share their potentials and their rules for sites, and can miss the same path. These are calculated steps on ideal slabs, and no forecast of whether or where a film grows, even where the methods agree. A rule that we built on such steps called 22 of 50 published cases of selective deposition rightly (44%), where always saying “no selectivity” gets 25. On the cobalt oxide, rev-vdW-DF2 and optB88-vdW nearly close the slab's gap (to 0.1 and 0.2 eV, against 0.9 in r²SCAN+rVV10 and 2.6 in HSE06-D3(BJ)), so their values there deserve less trust. For two layers' loss by heat they put the products 0.4 to 1.1 eV (18 to 36%) below r²SCAN+rVV10's, where HSE06-D3(BJ) put them 0.3 eV above."], "members": [{"member": "Hf(NMe₂)₄ [tetrakis(dimethylamido)hafnium]", "note": "It binds more strongly beyond a barrier to its entry.", "r²SCAN+rVV10": -0.95, "rev-vdW-DF2": -0.79, "optB88-vdW": -1.19, "HSE06-D3(BJ)": -0.95}, {"member": "MoCl₅ [molybdenum pentachloride]", "r²SCAN+rVV10": -3.13, "rev-vdW-DF2": -2.51, "optB88-vdW": -2.81, "HSE06-D3(BJ)": -2.5}, {"member": "MoO₂Cl₂ [dichlorodioxomolybdenum]", "r²SCAN+rVV10": -2.21, "rev-vdW-DF2": -1.98, "optB88-vdW": -2.2, "HSE06-D3(BJ)": -2.06}, {"member": "Ru(EtCp)₂ [bis(ethylcyclopentadienyl)ruthenium]", "r²SCAN+rVV10": -0.93, "rev-vdW-DF2": -0.82, "optB88-vdW": -1.17, "HSE06-D3(BJ)": -0.92}, {"member": "Ru(tmm)(CO)₃ [tricarbonyl(trimethylenemethane)ruthenium]", "r²SCAN+rVV10": -0.7, "rev-vdW-DF2": -0.47, "optB88-vdW": -0.8, "HSE06-D3(BJ)": -0.68}]}, {"quantity": "the energy of the fastest reaction's top on the layer with one molecule missing, from the reactants, in eV", "methods_and_checks": ["Plane-wave PAW DFT on slabs in the DFT code. Learned potentials proposed the structures, r²SCAN+rVV10 converged them, and any other method is a single point on those. Energies have no zero-point terms. Each member has the fastest of its searched reactions, by transition-state theory at 250 °C and 10 Pa, so the sort can change along the series. A product can fall back until its by-product leaves, or until a further step uses it up, which is assumed to take a second. An H atom that splits off an arriving molecule on a metal is assumed not to return. The layer is one packing in a small periodic cell, on an ideal slab, and a missing molecule repeats in every cell. A real layer has a range of gaps, and boundaries and dirt, and can spread aside to make room. A co-reactant can also change it, as by hydrolysing a silane's remaining ligands. So these numbers don't say whether a real film grows. No barrier in a layer has been checked against a measurement. Forty cases on layers were searched again, from another seed and with twice the effort. In r²SCAN+rVV10, 76 bound states moved by 0.06 eV on average (5% of the binding), and three were lower by 0.2 to 0.9 eV. 126 reactions' tops moved by 0.15 eV (13% of their mean distance from the gas's level): 12 were lower by 0.2 to 1.3 eV, and 14 higher by 0.2 to 1.0. So the fastest rate at 250 °C moved over a hundredfold on 17 of 75 faces. Both searches share their potentials and their rules for sites, and can miss the same path. These are calculated steps on ideal slabs, and no forecast of whether or where a film grows, even where the methods agree. A rule that we built on such steps called 22 of 50 published cases of selective deposition rightly (44%), where always saying “no selectivity” gets 25. On the cobalt oxide, rev-vdW-DF2 and optB88-vdW nearly close the slab's gap (to 0.1 and 0.2 eV, against 0.9 in r²SCAN+rVV10 and 2.6 in HSE06-D3(BJ)), so their values there deserve less trust. For two layers' loss by heat they put the products 0.4 to 1.1 eV (18 to 36%) below r²SCAN+rVV10's, where HSE06-D3(BJ) put them 0.3 eV above."], "members": [{"member": "Hf(NMe₂)₄ [tetrakis(dimethylamido)hafnium]", "note": "O–H* + Hf(NMe₂)₄ → O–Hf(NMe₂)₃* + HNMe₂. Its top is a constrained structure, and no saddle. Somewhere on its path other bonds changed too, or an inhibitor was pushed up.", "r²SCAN+rVV10": -0.44, "rev-vdW-DF2": -0.04, "optB88-vdW": -0.45, "HSE06-D3(BJ)": -0.25}, {"member": "MoCl₅ [molybdenum pentachloride]", "note": "MoCl₅ → MoCl₄* + Cl*. Somewhere on its path other bonds changed too, or an inhibitor was pushed up.", "r²SCAN+rVV10": -2.85, "rev-vdW-DF2": -2.48, "optB88-vdW": -2.78, "HSE06-D3(BJ)": -3.13}, {"member": "MoO₂Cl₂ [dichlorodioxomolybdenum]", "note": "O–H* + MoO₂Cl₂ → O–MoO₂Cl* + HCl, where the product has changes beyond this equation (with the last product in the gas, 1 more Cl parted from the Mo). Somewhere on its path other bonds changed too, or an inhibitor was pushed up.", "r²SCAN+rVV10": -1.48, "rev-vdW-DF2": -1.35, "optB88-vdW": -1.53, "HSE06-D3(BJ)": -1.27}, {"member": "Ru(EtCp)₂ [bis(ethylcyclopentadienyl)ruthenium]", "note": "Ru(EtCp)₂ → C₁₄H₁₇Ru* + H*, by C–H scission, and then H₂O leaves to the gas.", "r²SCAN+rVV10": 0.41, "rev-vdW-DF2": 0.66, "optB88-vdW": 0.26, "HSE06-D3(BJ)": 0.56}, {"member": "Ru(tmm)(CO)₃ [tricarbonyl(trimethylenemethane)ruthenium]", "note": "Ru(tmm)(CO)₃ → Ru(tmm)(CO)₂* + CO.", "rev-vdW-DF2": 1.04, "optB88-vdW": 0.7, "HSE06-D3(BJ)": 1.61}]}]}